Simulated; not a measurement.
{"material": "P-6m2 MoP(0001) on R-3c Fe₂O₃(0001)", "family": "metals on semiconductors and insulators", "design": {"substrate": "Fe2O3", "film": "MoP", "fit": 1}, "method": "One abrupt interface between two stoichiometric slabs in vacuum, at 0 K, with the film strained to the substrate. Indices are on the axes of each space group's standard setting. Each crystal was relaxed beforehand in r²SCAN+rVV10 in VASP. The learned potential PET-MAD ranked its faces and endings, and with D3 chose the arrangement, and but for magnetic metals and some other magnets set the film's thinning and inner displacements and each slab's far face, which DFT holds as they are. r²SCAN+rVV10 in our DFT code (PAW, 480 eV, dipole correction) relaxed up to 6 Å on each side of the interface, and the same atoms of each slab alone, for up to three pairs of endings. The values are those of the pair with the highest work of separation less the cost of its two cuts, which is the potential's less what the bare slabs gain in DFT. Band edges are those of the unstrained bulk crystals in HSE06, plus any spin–orbit shift from r²SCAN in VASP, lined up by the atoms' potentials in each slab's middle, and followed to the interface along any field there.", "check_against_measurements": {"summary": "The barriers were compared with published measurements on 249 pairs, whatever face was measured and with a pair's two barriers related by its measured gap, and were 0.45 eV off for electrons and 0.53 for holes (root mean square), with the largest misses on wide gaps. Their differences between two substrates under one metal beat predicting none, though for electrons only narrowly without the gaps of over 5 eV, but those between two metals on one substrate didn't: they were 0.44 eV off against 0.38, though 70% of those measured at 0.2 eV or more had the right sign. The works were compared with those of 62 pairs, mostly from liquid drops on ceramics or glass and then raised by 28% (the median by which the solid metals' calculated surface energies exceed their liquids' measured surface tensions), and were 0.76 J/m² too high on average, most of all on nitrides, SiC and diamond, and their differences were worse than predicting none (1.04 against 0.54 J/m²). The dipole is unchecked. Where two metals' barriers were calculated to differ by 0.65 eV or more, the measured difference was typically a third of that, so a ranking of metals is the calculation's, and may not hold in real contacts. The 25 electron barriers that were calculated at 0.6 eV or less, with 1.5 eV or more for holes, were 0.5 eV too low on average. About a fifth of the library was added after this comparison: most of its magnets, ordered alloys and semimetals, every crystal of over 24 atoms, and those with Pr, Nd or a noble gas. Eleven electron barriers with those metals, seven of them Cr's, were then 0.77 eV off, or 0.43 without Cr on BN, which was 2.2 eV too low. Three more were stopped unfinished.", "properties": {"electron barrier": {"bar": "missed, with an error in a change of substrate of 0.63 eV, against a bar of 0.40 and 1.31 for predicting no change", "least_change_taken_as_resolved": "0.65 eV"}, "hole barrier": {"bar": "missed, with an error in a change of substrate of 0.80 eV, against a bar of 0.40 and 1.71 for predicting no change", "least_change_taken_as_resolved": "0.8 eV"}}, "failed": {"a barrier's change between two metals on one substrate": "an error of 0.44 eV, against a bar of 0.40 and 0.38 for predicting no change", "work of separation": "an error in a change of 1.04 J/m², against a bar of 0.45 and 0.54 for predicting no change"}}, "known_limit": "Against measurements of liquid metals on crystals with a gap, this method's works of separation did worse than predicting no change. They are those of ideal, clean faces, and can be many times the measured ones, above all on diamond, SiC and nitrides. Our DFT code often warns that a k-mesh, which is shifted off Γ, lacks the crystal's symmetry. For 107 bulk crystals with that warning, the HSE06 gaps were within 0.1 eV of VASP's. Its effect on the slabs is untested.", "warnings": ["HSE06 can miss a magnet's gap by over 1 eV. It makes those of iron(III)'s and chromium(III)'s oxides too wide, and those of manganese(II)'s compounds too narrow.", "Nothing tests how far the two crystals would react in time, or whether this interface could be grown. Other faces, endings or oxygen contents can give very different values."], "caution": "Some of these results are doubtful; see the notes after them.", "substrate": {"formula": "Fe2O3", "space_group": "R-3c", "lattice_lengths_A": [4.993, 4.993, 13.698], "face": "(0001)", "cells_in_the_ending": 1, "outer_planes_before_relaxing": "Fe, O₃ at 0.8 Å, Fe at 1.7 Å, Fe at 2.3 Å", "on_the_relaxed_bare_face": "each element's outermost atom lies at a depth of 0.0 Å for Fe and 0.3 Å for O", "space_group_note": "The group is that without the spins. The cell was relaxed in a magnetic order of lower symmetry.", "hse06_gap_eV": 3.44, "r2scan_rvv10_gap_without_spin_orbit_coupling_eV": 1.54, "spin_orbit_coupling_included": false, "bare_ionisation_energy_eV": 5.97, "bare_electron_affinity_eV": 2.52}, "film": {"formula": "MoP", "space_group": "P-6m2", "lattice_lengths_A": [3.229, 3.229, 3.18], "face": "(0001)", "cells_in_the_ending": 1, "outer_planes_before_relaxing": "Mo, P at 1.6 Å", "on_the_relaxed_bare_face": "each element's outermost atom lies at a depth of 0.0 Å for Mo and 1.4 Å for P", "note": "The lattice lengths are the unstrained crystal's, and the bare levels the strained film's.", "bare_work_function_eV": 4.22}, "fit": "7 cells of MoP(0001) on 3 of Fe₂O₃(0001), with [1-540] along [10-10], in 64.8 Å² and 206 atoms; the film is strained by +1.2% and +1.2% in the plane and −0.6% along its normal", "values": {"electron_barrier_eV": 1.02, "hole_barrier_eV": 2.42, "work_of_separation_J_per_m2": 3.34, "shortest_distance_across_A": 2.01, "interface_dipole_eV": 0.67}, "standard_errors": {}, "definitions": {"electron_barrier_eV": "The substrate's conduction edge less the Fermi level.", "hole_barrier_eV": "The Fermi level less the substrate's valence edge.", "work_of_separation_J_per_m2": "The energy to part the interface into two relaxed slabs, with the film still strained.", "shortest_distance_across_A": "The shortest distance between an atom of the substrate and one of the film.", "interface_dipole_eV": "How far joining raises the film's levels against the substrate's, from where a common vacuum level puts them."}, "search": ["the learned potential PET-MAD, with D3's dispersion, relaxed 64 placings of 2 pairs of endings, and has a work of separation of 2.42 J/m² for this one", "Fe₂O₃ ends, before relaxing and in one cell of its face, in Fe, O₃ at 0.8 Å, Fe at 1.7 Å, Fe at 2.3 Å", "MoP ends, before relaxing and in one cell of its face, in Mo, P at 1.6 Å", "the potential has no spin, and was given Ga in place of Fe"], "other_endings": [], "bonding": "shortest distance across 2.01 Å (Mo–O, the film's atom first); contacts within 1.17 times their covalent radii and 0.7 Å of both atoms' shortest: Mo–O 15.4 per nm² at 2.01–2.28 Å, Mo–Fe 9.3 per nm² at 2.52–2.63 Å", "magnetism": ["bulk Fe₂O₃ is antiferromagnetic, with 3.9 µB on Fe, which came lowest from 10 collinear starts in VASP's r²SCAN before it was relaxed, by 102 meV for each magnetic atom; longer and non-collinear orders weren't tried, and the real crystal's may differ", "in our DFT code's spheres, which differ from VASP's, its magnetic atoms nearest the interface have 3.0 µB on Fe, against 3.3 µB on Fe at the bare face; inside the slab they have 3.7 µB on Fe", "Fe₂O₃'s cells are counted as magnetic ones, and its slab's moments needn't cancel", "with spins started as in the bulk, the joined cell has −1.8 µB, and its parts 0.0"], "moments_of_the_structures_atoms_bohr_magnetons": [3.32, -0.02, -0.02, -0.02, -3.63, -3.76, 0.04, 0.04, 0.04, 3.68, 3.69, -0.0, -0.0, -0.0, -3.68, -3.69, 0.0, 0.0, 0.0, 3.69, 3.69, -0.0, -0.0, -0.0, -3.69, -3.69, 0.0, 0.0, 0.0, 3.69, 3.69, -0.01, -0.0, -0.0, -3.69, -3.69, 0.01, 0.01, 0.01, 3.69, 3.67, 0.02, 0.02, -0.01, -3.63, -3.64, -0.04, -0.04, -0.03, 3.02, 3.32, -0.02, -0.02, -0.02, -3.63, -3.76, 0.04, 0.04, 0.04, 3.68, 3.69, -0.0, -0.0, -0.0, -3.68, -3.69, 0.0, 0.0, 0.0, 3.69, 3.69, -0.0, -0.0, -0.0, -3.69, -3.69, 0.0, 0.0, 0.0, 3.69, 3.69, -0.0, -0.0, -0.0, -3.69, -3.69, 0.01, 0.01, -0.0, 3.68, 3.65, 0.08, 0.05, 0.02, -3.47, -3.41, -0.07, -0.04, -0.1, 3.0, 3.32, -0.02, -0.02, -0.02, -3.63, -3.76, 0.04, 0.04, 0.04, 3.68, 3.69, -0.0, -0.0, -0.0, -3.68, -3.69, 0.0, 0.0, 0.0, 3.69, 3.69, -0.0, -0.0, -0.0, -3.69, -3.69, 0.0, 0.0, 0.0, 3.69, 3.69, -0.0, -0.0, -0.0, -3.69, -3.69, -0.0, -0.0, 0.01, 3.69, 3.66, -0.01, -0.06, 0.03, -3.57, -3.42, -0.04, -0.08, 0.01, 2.98, 0.0, 0.0, 0.0, -0.0, -0.0, 0.0, -0.0, -0.15, 0.0, 0.0, -0.0, 0.0, -0.0, 0.01, -0.0, -0.08, -0.0, 0.0, -0.0, 0.0, -0.0, 0.02, 0.0, 0.26, 0.0, -0.0, 0.0, -0.0, 0.0, -0.0, 0.01, -0.07, -0.0, -0.0, 0.0, -0.0, -0.0, -0.0, 0.0, -0.07, 0.0, -0.0, 0.0, 0.0, 0.0, 0.01, 0.0, 0.01, 0.0, -0.0, 0.0, -0.01, 0.0, -0.02, 0.0, -0.08], "structure": {"cell_A": [[0.0, 8.647, 0.0], [-7.489, -4.324, 0.0], [0.0, 0.0, 48.0]], "symbols": "Fe O O O Fe Fe O O O Fe Fe O O O Fe Fe O O O Fe Fe O O O Fe Fe O O O Fe Fe O O O Fe Fe O O O Fe Fe O O O Fe Fe O O O Fe Fe O O O Fe Fe O O O Fe Fe O O O Fe Fe O O O Fe Fe O O O Fe Fe O O O Fe Fe O O O Fe Fe O O O Fe Fe O O O Fe Fe O O O Fe Fe O O O Fe Fe O O O Fe Fe O O O Fe Fe O O O Fe Fe O O O Fe Fe O O O Fe Fe O O O Fe Fe O O O Fe Fe O O O Fe Fe O O O Fe P Mo P Mo P Mo P Mo P Mo P Mo P Mo P Mo P Mo P Mo P Mo P Mo P Mo P Mo P Mo P Mo P Mo P Mo P Mo P Mo P Mo P Mo P Mo P Mo P Mo P Mo P Mo P Mo", "substrate_atoms": 150, "positions_from_the_learned_potential_A": [[-4.99, 0.0, 7.13], [-1.67, 2.76, 7.25], [-4.05, 1.5, 7.25], [-1.77, 0.06, 7.25], [-4.99, 2.88, 8.13], [-2.5, 1.44, 8.49], [-5.77, 1.54, 9.49], [-3.45, 2.88, 9.49], [-5.76, 4.22, 9.49], [-2.5, 4.32, 10.35], [-4.99, 2.88, 10.9], [-4.23, 1.33, 11.73], [-1.53, 0.0, 11.73], [-6.72, 3.0, 11.73], [-2.5, 1.44, 12.57], [-4.99, 0.0, 13.18], [-3.26, 0.11, 14.02], [-0.96, 1.44, 14.02], [-3.26, 2.77, 14.02], [-4.99, 2.88, 14.85], [-2.5, 1.44, 15.46], [-4.23, 4.21, 16.3], [-6.53, 2.88, 16.3], [-4.23, 1.55, 16.3], [-2.5, 4.32, 17.13], [-4.99, 2.88, 17.75], [-3.26, 3.0, 18.58], [-3.46, 0.0, 18.58], [-5.76, 1.33, 18.58], [-2.5, 1.44, 19.42], [-4.99, 0.0, 20.03], [-1.73, 2.77, 20.86], [-4.03, 1.44, 20.86], [-1.73, 0.11, 20.86], [-4.99, 2.88, 21.7], [-2.5, 1.44, 22.31], [-5.76, 1.55, 23.15], [-3.46, 2.88, 23.15], [-5.76, 4.21, 23.15], [-2.48, 4.32, 23.93], [-4.97, 2.91, 24.52], [-4.24, 1.37, 25.41], [-1.56, -0.03, 25.4], [-6.71, 2.99, 25.35], [-2.5, 1.44, 26.25], [-5.12, -0.09, 26.71], [-3.52, 0.27, 27.65], [-0.98, 1.14, 27.65], [-2.99, 2.91, 27.65], [-4.78, 2.63, 28.09], [-7.49, -4.32, 7.13], [-4.16, -1.56, 7.25], [-6.55, -2.82, 7.25], [-4.26, 4.39, 7.25], [-7.49, -1.44, 8.13], [-4.99, -2.88, 8.49], [-0.77, 1.54, 9.49], [-5.94, -1.44, 9.49], [-0.77, 4.22, 9.49], [-4.99, -0.0, 10.35], [-0.0, 2.88, 10.9], [-6.72, -3.0, 11.73], [-4.03, 4.32, 11.73], [-1.73, 3.0, 11.73], [-4.99, -2.88, 12.57], [-7.49, -4.32, 13.18], [-5.76, 4.44, 14.02], [-3.46, 5.76, 14.02], [-5.76, -1.55, 14.02], [-0.0, 2.88, 14.85], [-4.99, -2.88, 15.46], [-6.72, -0.11, 16.3], [-1.53, 2.88, 16.3], [-6.72, -2.77, 16.3], [-4.99, -0.0, 17.13], [-7.49, -1.44, 17.75], [-5.76, -1.33, 18.58], [-5.95, 4.32, 18.58], [-0.77, 1.33, 18.58], [-4.99, -2.88, 19.42], [-7.49, -4.32, 20.03], [-4.23, -1.55, 20.86], [-6.53, -2.88, 20.86], [-4.23, 4.44, 20.86], [-0.0, 2.88, 21.7], [-4.99, -2.88, 22.31], [-0.77, 1.55, 23.15], [-5.95, -1.44, 23.15], [-0.77, 4.21, 23.15], [-5.0, 0.01, 23.93], [-7.48, -1.47, 24.52], [-6.7, -3.02, 25.43], [-4.02, 4.36, 25.43], [-1.68, 2.99, 25.41], [-4.99, 5.76, 26.42], [-7.35, 4.26, 26.71], [-5.66, 4.31, 27.68], [-3.4, 5.9, 27.68], [-5.92, -1.58, 27.68], [-0.31, 2.83, 28.08], [-2.5, 4.32, 7.13], [-6.66, 2.76, 7.25], [-1.56, 5.82, 7.25], [-6.76, 0.06, 7.25], [-2.5, 7.21, 8.13], [-0.0, 5.76, 8.49], [-3.27, 5.87, 9.49], [-0.95, 7.2, 9.49], [-3.27, -0.1, 9.49], [-0.0, 8.65, 10.35], [-2.5, -1.44, 10.9], [-1.73, 5.65, 11.73], [-6.53, 0.0, 11.73], [-4.23, -1.33, 11.73], [-0.0, 5.76, 12.57], [-2.5, 4.32, 13.18], [-0.77, 4.44, 14.02], [-5.95, 1.44, 14.02], [-0.77, 7.09, 14.02], [-2.5, -1.44, 14.85], [-7.49, 1.44, 15.46], [-1.73, -0.11, 16.3], [-4.03, -1.44, 16.3], [-1.73, 5.88, 16.3], [-0.0, -0.0, 17.13], [-2.5, -1.44, 17.75], [-0.77, 7.32, 18.58], [-0.96, 4.32, 18.58], [-3.26, 5.65, 18.58], [-0.0, 5.76, 19.42], [-2.5, 4.32, 20.03], [-6.72, 2.77, 20.86], [-1.53, 5.76, 20.86], [-6.72, 0.11, 20.86], [-2.5, -1.44, 21.7], [-7.49, 1.44, 22.31], [-3.26, 5.88, 23.15], [-0.96, 7.21, 23.15], [-3.26, -0.11, 23.15], [-0.01, 8.63, 23.93], [-2.53, -1.43, 24.52], [-1.73, 5.66, 25.35], [-6.54, -0.01, 25.35], [-4.26, -1.34, 25.43], [-7.49, 1.45, 26.23], [-2.51, 4.47, 26.71], [-0.82, 4.54, 27.61], [-6.02, 1.34, 27.61], [-0.66, 7.09, 27.59], [-2.39, -1.15, 28.09], [-1.42, 6.97, 40.87], [-3.21, 6.36, 39.31], [-1.43, 6.97, 37.72], [-3.21, 6.36, 36.14], [-1.41, 6.97, 34.55], [-3.17, 6.34, 33.0], [-1.4, 6.98, 31.19], [-3.36, 6.22, 29.98], [-0.35, 3.89, 40.87], [-2.14, 3.27, 39.31], [-0.36, 3.89, 37.72], [-2.14, 3.27, 36.14], [-0.36, 3.91, 34.55], [-2.12, 3.28, 33.01], [-0.37, 3.91, 31.22], [-2.29, 3.18, 29.91], [-5.7, 2.03, 40.87], [-7.49, 1.41, 39.31], [-5.71, 2.03, 37.72], [-0.0, 5.74, 36.14], [-5.73, 2.03, 34.55], [-0.0, 5.74, 32.91], [-5.73, 2.01, 31.18], [-0.03, 5.7, 29.62], [-6.77, -3.53, 40.87], [-1.07, 0.18, 39.31], [-6.78, -3.53, 37.72], [-1.07, 0.18, 36.14], [-6.78, -3.51, 34.55], [-1.08, 0.16, 33.0], [-6.83, -3.48, 31.44], [-1.09, 0.38, 29.9], [-4.63, -1.05, 40.87], [-6.42, -1.67, 39.31], [-4.64, -1.06, 37.72], [-6.42, -1.67, 36.14], [-4.62, -1.06, 34.55], [-6.43, -1.62, 33.01], [-4.57, -1.03, 31.45], [-6.23, -1.73, 29.98], [-2.49, 1.42, 40.87], [-4.28, 0.8, 39.31], [-2.5, 1.41, 37.72], [-4.28, 0.8, 36.14], [-2.5, 1.42, 34.56], [-4.3, 0.81, 33.0], [-2.51, 1.42, 31.41], [-4.12, 0.71, 29.9], [-3.56, 4.5, 40.87], [-5.35, 3.89, 39.31], [-3.57, 4.5, 37.72], [-5.35, 3.89, 36.14], [-3.58, 4.5, 34.55], [-5.39, 3.86, 33.0], [-3.58, 4.44, 31.45], [-5.38, 4.11, 29.97]], "relaxed_positions_A": [[-4.99, 0.0, 7.13], [-1.67, 2.76, 7.25], [-4.05, 1.5, 7.25], [-1.77, 0.06, 7.25], [-4.99, 2.88, 8.13], [-2.5, 1.44, 8.49], [-5.77, 1.54, 9.49], [-3.45, 2.88, 9.49], [-5.76, 4.22, 9.49], [-2.5, 4.32, 10.35], [-4.99, 2.88, 10.9], [-4.23, 1.33, 11.73], [-1.53, 0.0, 11.73], [-6.72, 3.0, 11.73], [-2.5, 1.44, 12.57], [-4.99, 0.0, 13.18], [-3.26, 0.11, 14.02], [-0.96, 1.44, 14.02], [-3.26, 2.77, 14.02], [-4.99, 2.88, 14.85], [-2.5, 1.44, 15.46], [-4.23, 4.21, 16.3], [-6.53, 2.88, 16.3], [-4.23, 1.55, 16.3], [-2.5, 4.32, 17.13], [-4.99, 2.88, 17.75], [-3.26, 3.0, 18.58], [-3.46, 0.0, 18.58], [-5.76, 1.33, 18.58], [-2.5, 1.44, 19.42], [-4.99, 0.0, 20.03], [-1.73, 2.77, 20.86], [-4.03, 1.44, 20.86], [-1.73, 0.11, 20.86], [-4.99, 2.88, 21.7], [-2.5, 1.44, 22.31], [-5.76, 1.55, 23.15], [-3.46, 2.88, 23.15], [-5.76, 4.21, 23.15], [-2.49, 4.32, 23.99], [-4.97, 2.9, 24.58], [-4.22, 1.4, 25.49], [-1.6, -0.05, 25.54], [-6.7, 2.98, 25.47], [-2.45, 1.48, 26.28], [-5.14, -0.12, 26.79], [-3.61, 0.44, 27.84], [-0.91, 1.17, 27.78], [-2.8, 2.98, 27.83], [-4.62, 2.48, 28.06], [-7.49, -4.32, 7.13], [-4.16, -1.56, 7.25], [-6.55, -2.82, 7.25], [-4.26, 4.39, 7.25], [-7.49, -1.44, 8.13], [-4.99, -2.88, 8.49], [-0.77, 1.54, 9.49], [-5.94, -1.44, 9.49], [-0.77, 4.22, 9.49], [-4.99, -0.0, 10.35], [-0.0, 2.88, 10.9], [-6.72, -3.0, 11.73], [-4.03, 4.32, 11.73], [-1.73, 3.0, 11.73], [-4.99, -2.88, 12.57], [-7.49, -4.32, 13.18], [-5.76, 4.44, 14.02], [-3.46, 5.76, 14.02], [-5.76, -1.55, 14.02], [0.0, 2.88, 14.85], [-4.99, -2.88, 15.46], [-6.72, -0.11, 16.3], [-1.53, 2.88, 16.3], [-6.72, -2.77, 16.3], [-4.99, 0.0, 17.13], [-7.49, -1.44, 17.75], [-5.76, -1.33, 18.58], [-5.95, 4.32, 18.58], [-0.77, 1.33, 18.58], [-4.99, -2.88, 19.42], [-7.49, -4.32, 20.03], [-4.23, -1.55, 20.86], [-6.53, -2.88, 20.86], [-4.23, 4.44, 20.86], [0.0, 2.88, 21.7], [-4.99, -2.88, 22.31], [-0.77, 1.55, 23.15], [-5.95, -1.44, 23.15], [-0.77, 4.21, 23.15], [-5.0, 0.0, 23.97], [-7.47, -1.49, 24.56], [-6.7, -3.0, 25.42], [-4.03, 4.33, 25.44], [-1.66, 3.0, 25.46], [-4.98, 5.71, 26.5], [-7.15, 4.33, 26.85], [-5.43, 4.25, 27.88], [-3.36, 6.13, 27.87], [-5.96, -1.57, 27.8], [-0.41, 2.98, 28.02], [-2.5, 4.32, 7.13], [-6.66, 2.76, 7.25], [-1.56, 5.82, 7.25], [-6.76, 0.06, 7.25], [-2.5, 7.21, 8.13], [-0.0, 5.76, 8.49], [-3.27, 5.87, 9.49], [-0.95, 7.2, 9.49], [-3.27, -0.1, 9.49], [-0.0, 8.65, 10.35], [-2.5, -1.44, 10.9], [-1.73, 5.65, 11.73], [-6.53, 0.0, 11.73], [-4.23, -1.33, 11.73], [0.0, 5.76, 12.57], [-2.5, 4.32, 13.18], [-0.77, 4.44, 14.02], [-5.95, 1.44, 14.02], [-0.77, 7.09, 14.02], [-2.5, -1.44, 14.85], [-7.49, 1.44, 15.46], [-1.73, -0.11, 16.3], [-4.03, -1.44, 16.3], [-1.73, 5.88, 16.3], [0.0, 0.0, 17.13], [-2.5, -1.44, 17.75], [-0.77, 7.32, 18.58], [-0.96, 4.32, 18.58], [-3.26, 5.65, 18.58], [0.0, 5.76, 19.42], [-2.5, 4.32, 20.03], [-6.72, 2.77, 20.86], [-1.53, 5.76, 20.86], [-6.72, 0.11, 20.86], [-2.5, -1.44, 21.7], [-7.49, 1.44, 22.31], [-3.26, 5.88, 23.15], [-0.96, 7.21, 23.15], [-3.26, -0.11, 23.15], [0.0, 8.63, 24.01], [-2.54, -1.41, 24.59], [-1.73, 5.73, 25.44], [-6.56, -0.01, 25.4], [-4.24, -1.32, 25.49], [-7.48, 1.4, 26.27], [-2.6, 4.62, 26.82], [-0.85, 4.8, 27.86], [-6.11, 1.4, 27.72], [-0.48, 7.43, 28.42], [-2.31, -0.91, 28.05], [-1.3, 7.02, 40.82], [-3.08, 6.4, 39.25], [-1.3, 7.01, 37.67], [-3.08, 6.4, 36.08], [-1.28, 7.01, 34.49], [-3.06, 6.38, 32.95], [-1.3, 6.99, 31.15], [-3.36, 6.34, 29.86], [-0.23, 3.93, 40.82], [-2.01, 3.31, 39.25], [-0.23, 3.93, 37.67], [-2.01, 3.31, 36.08], [-0.24, 3.96, 34.5], [-2.0, 3.31, 32.95], [-0.28, 3.93, 31.13], [-2.25, 3.13, 29.84], [-5.58, 2.07, 40.82], [-7.36, 1.46, 39.25], [-5.58, 2.07, 37.67], [0.12, 5.78, 36.08], [-5.61, 2.07, 34.51], [0.12, 5.77, 32.86], [-5.54, 2.09, 31.25], [0.32, 5.77, 29.57], [-6.65, -3.48, 40.82], [-0.94, 0.22, 39.25], [-6.65, -3.49, 37.67], [-0.95, 0.22, 36.08], [-6.65, -3.47, 34.51], [-0.93, 0.2, 32.93], [-6.66, -3.43, 31.4], [-0.85, 0.44, 29.78], [-4.51, -1.01, 40.82], [-6.29, -1.63, 39.25], [-4.51, -1.02, 37.67], [-6.29, -1.63, 36.08], [-4.51, -1.02, 34.52], [-6.33, -1.6, 32.97], [-4.51, -1.0, 31.46], [-6.14, -1.66, 29.87], [-2.37, 1.46, 40.82], [-4.15, 0.84, 39.25], [-2.37, 1.46, 37.67], [-4.15, 0.84, 36.08], [-2.36, 1.46, 34.52], [-4.17, 0.86, 32.97], [-2.37, 1.42, 31.38], [-4.02, 0.72, 29.89], [-3.44, 4.54, 40.82], [-5.22, 3.93, 39.25], [-3.44, 4.54, 37.67], [-5.22, 3.93, 36.08], [-3.44, 4.54, 34.51], [-5.24, 3.91, 32.96], [-3.43, 4.51, 31.39], [-5.23, 4.09, 29.9]], "largest_force_eV_per_A": 0.045}, "notes_on_the_results": {"warnings": ["The slab of Fe₂O₃ carries a field, by which its levels are put 0.23 eV lower at the interface than in its middle. The values are less sure for that."]}, "run_times": ["structure search with the learned potential PET-MAD and D3 (206 atoms): 569 s on 16 vCPUs (Intel Xeon).", "r²SCAN+rVV10 potentials and edges of a bulk crystal in our DFT code (10 atoms): 8 s on 16 vCPUs (AMD EPYC).", "HSE06 band edges of a bulk crystal in our DFT code (10 atoms): 16 s on 16 vCPUs (AMD EPYC).", "r²SCAN+rVV10 relaxation of a slab in our DFT code, 5 runs (56 to 206 atoms): 39 to 3,835 s each on 16 vCPUs (AMD EPYC, Intel Xeon).", "r²SCAN+rVV10 single point of a slab in our DFT code, 2 runs (150 to 206 atoms): 361 to 645 s each on 60 vCPUs (Intel Xeon).", "r²SCAN+rVV10 single point of a slab in our DFT code (56 atoms): 87 s on 16 vCPUs (Intel Xeon)."]}